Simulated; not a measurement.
{"property": "how strain changes a point defect's energies", "host": "monoclinic HfO2", "formula": "HfO2", "defect": "F on a site of O paired with a vacancy of Hf", "symbol": "F_O–v_Hf", "method": "Plane-wave PAW DFT, in a supercell of 144 sites with one k-point away from Γ, Gaussian smearing of 0.01 eV and no symmetry, at 0 K and without vibrations, dispersion or spin–orbit coupling. Each charge starts from its own lowest site, structure and spin, which a search of many sites, rebonded shapes and random moves had found in r²SCAN and HSE06, without strain and with an older build. HSE06 relaxed the atoms to 0.005 eV/Å without strain, and to 0.01 at each strain of the series. DD-r²SCAN and r²SCAN each moved the atoms again, without strain. Each method has its own lattice and elastic constants, and its cutoff's middle is 510 eV in HSE06, 570 eV in DD-r²SCAN and 570 eV in r²SCAN. DD-r²SCAN is a dielectric-dependent global hybrid on r²SCAN, whose 22.0% of exact exchange is the inverse of r²SCAN's optical permittivity. Each relaxed cell was searched for lower electronic states. A strained one starts from the unstrained structure and magnetic order, so another form may come lower under strain. Dipoles come from the stress less the perfect supercell's, averaged over the defect's own symmetry. Charged formation energies have Kumagai and Oba's correction, with r²SCAN's static permittivity and its slope in the strain. Their dipoles take the band edge's own slope, in place of the program's estimated offset.", "known_error": "Against measurements, and as a share of their mean size, HSE06 missed the volumes of 12 dopants in Si, Ge, GaAs and diamond by 20% on average, the pressure shifts of 16 levels in Si, Ge, GaAs and InP by 19%, and the traceless dipoles of 6 defects in Si and diamond by 26%, with every clear sign right. Most of those levels' shifts are largely the band's own. No other host was checked, and so no oxide or nitride.", "definitions": "Strain and stress are positive in tension. The conventional cell's a lies along x and its b in the plane of x and y, and tensors are listed as xx, yy, zz, yz, xz and xy. The elastic dipole is minus the formation energy's slope in the strain, with the atoms' chemical potentials fixed. The relaxation volume is that energy's slope in the pressure, where 1 Å³ is 6.24 meV/GPa. It's the crystal's change of volume at a fixed number of sites. An atom's listed neighbours are only its nearest, and may leave out bonds that are over about a tenth longer. So these volumes and the series leave out the new site that a vacancy's atom may take elsewhere, which its formation volume and enthalpy would include. A charged defect's values depend on where its electrons go, and have the Fermi level tied to the valence band's top unless they name the conduction band. Where a strain splits either edge, dipoles and slopes take its mean, while the series takes the highest valence state and the lowest conduction one. Under biaxial strain the crystal is a film on the named plane with a free face, and under uniaxial stress a bar along the named direction with free sides, both by linear elasticity. The values hold only for the printed form and its copies under the host's symmetry. Any form on an unlike site or along an unlike bond wasn't strained, though it can lie close in energy and have slopes of the other sign.", "notes": ["By the search it can also take the charge -1, 0, +1 and +2, at which it wasn't strained."], "host_crystal": {"space_group": "P2_1/c", "a_b_c_Å": {"HSE06": [5.127, 5.174, 5.302], "DD-r²SCAN": [5.102, 5.164, 5.274], "r²SCAN": [5.113, 5.182, 5.295]}, "β_in_HSE06_degrees": 99.6, "volume_per_atom_Å3": {"HSE06": 11.56, "DD-r²SCAN": 11.42, "r²SCAN": 11.53}, "bulk_modulus_GPa": {"HSE06": 209, "DD-r²SCAN": 202, "r²SCAN": 195}, "elastic_constants_in_HSE06_GPa": {"C11": 358, "C12": 180, "C13": 107, "C15": 45, "C22": 421, "C23": 174, "C25": -9, "C33": 305, "C35": 2, "C44": 97, "C46": -11, "C55": 101, "C66": 141}, "band_gap_eV": {"HSE06": 5.72, "DD-r²SCAN": 6.59, "r²SCAN": 4.59}, "gap_under_pressure_meV_per_GPa": {"HSE06": 0.4, "DD-r²SCAN": 7.8, "r²SCAN": 5.4}, "dipole_to_add_per_unit_charge_for_the_conduction_band_in_HSE06_eV": [0.9, 1.7, -2.1, 0.0, -2.7, 0.0]}, "states": [{"charge": -3, "net_spin_μB": 0, "structure_in_HSE06": {"point_group_within_0.1_Å": "1", "in_words": "One F has 2 Hf at 2.06 to 2.16 Å, and lies on a site of O, which in the perfect crystal has 3 neighbours at a mean 2.08 Å. A site of Hf, which in the perfect crystal has 7 neighbours at a mean 2.15 Å, is empty, with 1 F at 2.11 Å and 6 O at 2.18 to 2.46 Å from its middle. The host's other largest moves are O by 0.30 Å.", "nearest_atoms_Å": ["F 0.60 0.80 -0.35", "Hf 2.35 1.85 -0.06", "Hf -0.22 1.37 -2.26", "O 1.25 -1.89 0.65", "O 0.15 -0.03 2.43", "O -1.36 -2.36 -1.20", "O -1.82 0.40 -1.41", "O -1.86 -2.46 1.65", "O -2.40 0.47 1.51"]}, "Bader_charges_and_volumes_in_HSE06": "F -0.78 e and 13.3 Å³; the perfect host's Hf +2.77 e and 9.8 Å³; the perfect host's O -1.39 e and 12.5 Å³", "elastic_dipole_eV": {"HSE06": [17.5, 4.9, 4.0, 0.4, -1.4, 0.1], "DD-r²SCAN": [18.5, 4.2, 6.8, 0.5, -1.9, 0.0], "r²SCAN": [17.2, 3.7, 5.7, 0.4, -1.6, 0.0]}, "relaxation_volume_Å3": {"HSE06": 7.5, "DD-r²SCAN": 9.6, "r²SCAN": 8.8}, "relaxation_volume_with_the_Fermi_level_at_the_conduction_band_Å3": {"HSE06": 7.4, "DD-r²SCAN": 5.8, "r²SCAN": 6.2}, "slopes_of_the_formation_energy": {"meV_per_%_of_biaxial_strain": {"(0 0 1)": {"HSE06": -192, "DD-r²SCAN": -167, "r²SCAN": -159}}, "meV_per_%_of_strain_under_uniaxial_stress": {"[1 0 0]": {"HSE06": -158, "DD-r²SCAN": -173, "r²SCAN": -161}}}}], "agreement_of_the_methods": "Each of the defect's volumes and slopes has 3 methods. Of the 4 that aren't close to zero, they agree on every sign, and their range is a median 19% of the largest size.", "series_in_HSE06": {"hydrostatic_pressure": {"volume_change_%": [-1.5, 0.0, 1.5], "pressure_GPa": [3.05, 0.0, -3.16], "band_gap_eV": [5.732, 5.718, 5.723], "charge_-3": {"change_in_formation_energy_meV": [160, 0, -134], "mean_distance_from_F_to_its_2_nearest_Hf_Å": [2.11, 2.109, 2.112], "mean_distance_from_an_empty_site_of_Hf_to_its_neighbours_Å": [2.312, 2.332, 2.355]}}, "biaxial_strain_on_(0 0 1)": {"strain_%": [-2.0, -1.0, 0.0, 1.0, 2.0], "stress_GPa": [-8.91, -4.41, 0.0, 4.24, 8.28], "volume_change_per_unit_strain": 1.08, "band_gap_eV": [5.882, 5.782, 5.718, 5.67, 5.63], "rise_of_the_valence_top_beyond_its_mean_slope_meV": [-37, -8, 0, -7, -28], "charge_-3": {"change_in_formation_energy_meV": [369, 186, 0, -191, -387], "mean_distance_from_F_to_its_2_nearest_Hf_Å": [2.104, 2.107, 2.109, 2.11, 2.112], "mean_distance_from_an_empty_site_of_Hf_to_its_neighbours_Å": [2.289, 2.31, 2.332, 2.353, 2.374]}}, "uniaxial_stress_along_[1 0 0]": {"strain_%": [-1.0, 0.0, 1.0], "stress_GPa": [-2.48, 0.0, 2.59], "volume_change_per_unit_strain": 0.49, "band_gap_eV": [5.737, 5.718, 5.7], "charge_-3": {"change_in_formation_energy_meV": [152, 0, -162], "mean_distance_from_F_to_its_2_nearest_Hf_Å": [2.112, 2.109, 2.108], "mean_distance_from_an_empty_site_of_Hf_to_its_neighbours_Å": [2.327, 2.332, 2.338]}}}, "run_times": ["HSE06 relaxation and search for lower states of the perfect supercell, in the DFT code (144 atoms): 42 s on one H200.", "HSE06 relaxation and search for lower states, in the DFT code (143 atoms): 44 s on one H200.", "HSE06 relaxations and searches for lower states under strain of the perfect supercell, in the DFT code, 2 runs (144 atoms): 76 to 92 s each on one H200.", "HSE06 relaxations and searches for lower states under strain of the perfect supercell, in the DFT code (144 atoms): 138 s on one H100.", "HSE06 relaxations and searches for lower states under strain, in the DFT code (143 atoms): 257 s on one H200.", "DD-r²SCAN relaxation and search for lower states of the perfect supercell, in the DFT code (144 atoms): 56 s on one H200.", "DD-r²SCAN relaxation and search for lower states, in the DFT code (143 atoms): 65 s on one H100.", "r²SCAN relaxation and search for lower states of the perfect supercell, in the DFT code (144 atoms): 178 s on 16 vCPUs (AMD EPYC).", "r²SCAN relaxation and search for lower states, in the DFT code (143 atoms): 141 s on 16 vCPUs (AMD EPYC)."]}